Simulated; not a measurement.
{"formula": "Cs4CaZn3F12", "space_group": "R-3m", "property": "effective masses", "method": {"name": "r²SCAN without spin–orbit coupling or phonons, as the bare bands' conductivity masses, averaged over each edge's carriers at 300 K", "program": "The DFT code and BoltzTraP2 26.3.1", "known_error": "We have no test on bands as narrow as its holes', whose masses depend strongly on the functional, and whose real carriers often hop as small polarons, while in our tests the electrons' masses of 12 semiconductors were 8% off HSE06's."}, "notes": ["A carrier's mass is the harmonic mean over directions.", "The distance to the next band is the least at one k-point, among the states within 0.1 eV of the edge.", "Values are capped at 50 mₑ. A heavier mass is only rough, and the interpolation's noise can make it far too light.", "The remaining notes are on the crystal's structure and ground state.", "The gap of a halide in r²SCAN is typically 25 to 35% too narrow, by our tests."], "values": {"electron_mass_mₑ": 0.51, "electron_masses_by_direction_mₑ": {"in the ab plane": 0.52, "along c": 0.47}, "electron_density_of_states_mass_mₑ": 0.5, "effective_density_of_conduction_states_at_300_K_per_cm3": 8.8e+18, "conduction_bottom_at": "Γ", "distance_to_the_next_conduction_band_eV": 1.43, "hole_mass_mₑ": "over 50", "hole_masses_by_direction_mₑ": {"in the ab plane": "over 50", "along c": "over 50"}, "hole_density_of_states_mass_mₑ": "over 50", "valence_top_at": "Γ", "distance_to_the_next_valence_band_eV": 0.0}, "structure": {"cell": {"a": 6.254, "c": 30.236}, "sites": [["Cs", "6c", 0, 0, 0.1312], ["Cs", "6c", 0, 0, 0.284], ["Ca", "3a", 0, 0, 0], ["Zn", "3b", 0, 0, 0.5], ["Zn", "6c", 0, 0, 0.4087], ["F", "18h", 0.1423, 0.8577, 0.4562], ["F", "18h", 0.1595, 0.8405, 0.625]], "relaxed_in": "r²SCAN", "starting_structure": "a guess, made by putting other elements into another crystal's structure, and relaxing or resizing it with learned potentials"}, "ground_state": {"method": "r²SCAN", "program": "dft", "energy_above_hull_meV_per_atom": 0, "magnetic_order": "none"}, "notes_on_the_results": {"notes": ["Holes, whose edge lies at Γ: 970 mₑ in the ab plane and 360 along c, with a harmonic mean of 620. Their density-of-states mass, with all bands and valleys, is 51 mₑ. Two bands meet at the edge, to within 5 meV."]}, "run_times": {"this_property": ["r²SCAN single point with band energies (20 atoms, 32 k-points, bands at 28 k-points): 32 s on 4 vCPUs (Intel Xeon).", "r²SCAN single point with band energies, 4 runs (20 atoms, 32 k-points): from 10 s (bands at 63 k-points) to 47 s (bands at 320 k-points) on 16 vCPUs (Intel Xeon), summing to 93 s.", "BoltzTraP2, band interpolation and Boltzmann transport (20 atoms, 7 bands, 115 irreducible k-points): 3 s on 4 vCPUs (AMD EPYC).", "Together these used 27 vCPU-minutes."]}}